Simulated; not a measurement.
{"formula": "RaBrCl", "space_group": "Pnma", "property": "Bader charges", "method": {"name": "r²SCAN+rVV10, with Bader's analysis of the density", "program": "our DFT code", "known_error": "In our tests on over 100 crystals, our DFT code's and VASP's mean charges of an element differed by 0.01 e in the median, and by about 0.3 e at most, in perchlorates, where our DFT code's match a calculation with all the electrons."}, "notes": ["A Bader charge is not an oxidation state: in a salt it's usually smaller, and in an alloy it also counts how the atoms share the space.", "Our own script averages the atoms' charges, and gives any maximum of the density on a bond between two like atoms of a non-metal or metalloid to those atoms.", "The values leave out spin–orbit coupling.", "The remaining notes are on the crystal's structure and ground state.", "Rough estimates, from structures that learned potentials relaxed, put some other structures of this formula higher, and DFT didn't calculate them.", "Nearly all the compounds of Ra from which the hull is built are copies of like elements' compounds, so a missing competing phase is likelier than usual.", "The gap of a halide in r²SCAN+rVV10 is typically 25 to 35% too narrow, by our tests.", "With spin–orbit coupling a gap in r²SCAN+rVV10 is usually too narrow, so it needn't be nearer the real one than the gap without."], "values": {"mean_charges_e": {"Ra": 1.63, "Br": -0.8, "Cl": -0.83}, "mean_basin_volumes_Å3": {"Ra": 30.1, "Br": 39.1, "Cl": 30.2}}, "structure": {"cell": {"a": 8.302, "b": 4.933, "c": 9.706}, "sites": [["Ra", "4c", 0.2375, 0.25, 0.1211], ["Br", "4c", 0.4696, 0.25, 0.8259], ["Cl", "4c", 0.3563, 0.25, 0.4327]], "relaxed_in": "r²SCAN+rVV10", "starting_structure": "a guess, made by putting other elements into another crystal's structure, with its cell estimated from like compounds, by learned potentials and a fit to DFT's volumes"}, "ground_state": {"method": "r²SCAN+rVV10", "program": "our DFT code", "energy_above_hull_meV_per_atom": 0, "magnetic_order": "none"}, "run_times": {"this_property": ["Our DFT code, r²SCAN+rVV10 single point with Bader charges (12 atoms, 108 k-points): 48 s on 4 vCPUs (Intel Xeon)."]}}